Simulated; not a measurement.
{"formula": "Sc2IrPd3Si4", "space_group": "P-4m2", "property": "plasma frequency and Fermi velocity", "method": {"name": "r²SCAN", "program": "The DFT code and BoltzTraP2 26.3.1", "known_error": "In our tests on 28 metals, its plasma frequencies missed the measured ones by 13% in the median and were mostly too high, most of all in the magnets Fe and FeSn, at 1.7 and 2.6 times the measured."}, "notes": ["BoltzTraP2 interpolated the bands from 819 irreducible k-points. The sums over the Fermi surface are at 300 K, without spin–orbit coupling. The plasma frequency is Drude's, unscreened. All electrons are taken to have one mean free path λ, which isn't calculated. Correlations that make electrons heavier are left out."], "values": {"plasma_frequency_eV": 4.42, "rms_fermi_velocity_1e5_m_per_s": 5.65, "resistivity_times_mean_free_path_1e-16_ohm_m2": 14.9, "lowest_plasma_frequency_eV": 4.36, "highest_plasma_frequency_eV": 4.54, "resistivity_times_mean_free_path_along_best_axis_1e-16_ohm_m2": 14.7, "resistivity_times_mean_free_path_along_worst_axis_1e-16_ohm_m2": 15.1}, "structure": {"cell": {"a": 3.912, "c": 10.401}, "sites": [["Sc", "2g", 0, 0.5, 0.241], ["Pd", "1a", 0, 0, 0], ["Pd", "2g", 0, 0.5, 0.6388], ["Ir", "1b", 0.5, 0.5, 0], ["Si", "1c", 0.5, 0.5, 0.5], ["Si", "1d", 0, 0, 0.5], ["Si", "2g", 0, 0.5, 0.8637]], "relaxed_in": "r²SCAN", "starting_structure": "a guess, made by putting other elements into a known structure and scaling its cell"}, "ground_state": {"method": "r²SCAN", "program": "dft", "energy_above_hull_meV_per_atom": 75, "magnetic_order": "none"}, "notes_on_the_results": {"notes": ["The plasma frequency is 4.36 eV in the ab plane and 4.54 along c, with a root mean square of 4.42. On their own k-mesh, these sums have 0.37 states per eV and atom at the Fermi level.", "The resistivity times λ is 14.7 × 10⁻¹⁶ Ω m² in the ab plane and 15.1 along c, with a harmonic mean of 14.9."]}, "run_times": {"this_property": ["r²SCAN single point with band energies (10 atoms, 294 k-points, bands at 56 k-points): 18 s on 4 vCPUs (AMD EPYC).", "r²SCAN single point with band energies, 6 runs (10 atoms, 294 k-points): from 11 s (bands at 140 k-points) to 24 s (bands at 320 k-points) on 16 vCPUs (AMD EPYC), summing to 1.9 min.", "BoltzTraP2, band interpolation and Boltzmann transport, 4 runs (10 atoms, 5 bands): from 4 s (56 irreducible k-points) to 10 s (819 irreducible k-points) on 4 vCPUs (AMD EPYC), summing to 24 s.", "Together these used 33 vCPU-minutes."]}}